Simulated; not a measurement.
{"series": "Ordered monolayers: R = 1H,1H,2H,2H-perfluorodecyl; diamond(111), with one H on each top C atom; 3.65 molecules per nm²", "what_changes": "the head", "about": "These values are gathered from the members' own records, and the series may have further members that aren't given here. A pair of members is compared in the methods that have both. The methods disagree on it if two put it in opposite orders, each by more than any stated margin, and it's otherwise too close to tell if one is within that margin. Signs are counted likewise. A percentage is null where the mean size is within the margin. Agreement between methods doesn't show that they're right.", "quantities": [{"quantity": "the energy of the equation, per molecule, in eV", "methods_and_checks": ["Plane-wave PAW DFT in VASP 6.6.1, at 0 K with no vibrations. rev-vdW-DF2 relaxed the structures, and r²SCAN+rVV10, optB88-vdW and BEEF-vdW are single points on those. These calculations missed our marks against measured monolayers, as their changes of work function are off by 69 to 87%, mostly too negative, and their energies are unchecked. A second, harder search of 55 random layers found a packing over 0.1 eV lower for 3 of them, by up to 0.3 eV (16%). It moved their changes of work function, which depend strongly on the packing, by about 0.14 eV (12%) on average, and by up to 1.6 eV."], "members": [{"member": "C–H* + R–CH=CH₂ → C–CH₂CH₂R*", "rev-vdW-DF2": -0.9, "r²SCAN+rVV10": -1.18, "optB88-vdW": -1.41, "BEEF-vdW": -0.71}, {"member": "C–H* + R–C≡CH → C–CH=CHR*", "rev-vdW-DF2": -1.82, "r²SCAN+rVV10": -2.11, "optB88-vdW": -2.33, "BEEF-vdW": -1.69}], "agreement": {"margin": 0.1, "all methods": {"on_each_member's_sign": {"agree": 2, "disagree": 0}, "on_each_pair's_order": {"agree": 1, "disagree": 0}}, "r²SCAN+rVV10 against rev-vdW-DF2": {"on_each_member's_sign": {"agree": 2, "disagree": 0}, "on_each_pair's_order": {"agree": 1, "disagree": 0}, "mean_difference": -0.285, "mean_absolute_difference_as_percent_of_the_mean_size": 21.0, "mean_absolute_difference_in_changes_between_members_as_percent_of_their_mean_size": 1.1}, "optB88-vdW against rev-vdW-DF2": {"on_each_member's_sign": {"agree": 2, "disagree": 0}, "on_each_pair's_order": {"agree": 1, "disagree": 0}, "mean_difference": -0.51, "mean_absolute_difference_as_percent_of_the_mean_size": 37.5, "mean_absolute_difference_in_changes_between_members_as_percent_of_their_mean_size": 0.0}, "BEEF-vdW against rev-vdW-DF2": {"on_each_member's_sign": {"agree": 2, "disagree": 0}, "on_each_pair's_order": {"agree": 1, "disagree": 0}, "mean_difference": 0.16, "mean_absolute_difference_as_percent_of_the_mean_size": 11.8, "mean_absolute_difference_in_changes_between_members_as_percent_of_their_mean_size": 6.5}}}, {"quantity": "the change of work function, in eV", "methods_and_checks": ["Plane-wave PAW DFT in VASP 6.6.1, at 0 K with no vibrations. rev-vdW-DF2 relaxed the structures, and r²SCAN+rVV10, optB88-vdW and BEEF-vdW are single points on those. These calculations missed our marks against measured monolayers, as their changes of work function are off by 69 to 87%, mostly too negative, and their energies are unchecked. A second, harder search of 55 random layers found a packing over 0.1 eV lower for 3 of them, by up to 0.3 eV (16%). It moved their changes of work function, which depend strongly on the packing, by about 0.14 eV (12%) on average, and by up to 1.6 eV."], "members": [{"member": "C–H* + R–CH=CH₂ → C–CH₂CH₂R*", "rev-vdW-DF2": 1.19, "r²SCAN+rVV10": 1.25, "optB88-vdW": 1.21, "BEEF-vdW": 1.21}, {"member": "C–H* + R–C≡CH → C–CH=CHR*", "rev-vdW-DF2": 1.35, "r²SCAN+rVV10": 1.41, "optB88-vdW": 1.38, "BEEF-vdW": 1.39}], "agreement": {"margin": 0.3, "all methods": {"on_each_member's_sign": {"agree": 2, "disagree": 0}, "on_each_pair's_order": {"agree": 0, "disagree": 0, "too_close_to_tell": 1}}, "r²SCAN+rVV10 against rev-vdW-DF2": {"on_each_member's_sign": {"agree": 2, "disagree": 0}, "on_each_pair's_order": {"agree": 0, "disagree": 0, "too_close_to_tell": 1}, "mean_difference": 0.06, "mean_absolute_difference_as_percent_of_the_mean_size": 4.7, "mean_absolute_difference_in_changes_between_members_as_percent_of_their_mean_size": null}, "optB88-vdW against rev-vdW-DF2": {"on_each_member's_sign": {"agree": 2, "disagree": 0}, "on_each_pair's_order": {"agree": 0, "disagree": 0, "too_close_to_tell": 1}, "mean_difference": 0.025, "mean_absolute_difference_as_percent_of_the_mean_size": 2.0, "mean_absolute_difference_in_changes_between_members_as_percent_of_their_mean_size": null}, "BEEF-vdW against rev-vdW-DF2": {"on_each_member's_sign": {"agree": 2, "disagree": 0}, "on_each_pair's_order": {"agree": 0, "disagree": 0, "too_close_to_tell": 1}, "mean_difference": 0.03, "mean_absolute_difference_as_percent_of_the_mean_size": 2.4, "mean_absolute_difference_in_changes_between_members_as_percent_of_their_mean_size": null}}}]}